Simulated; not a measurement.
{"property": "local vibrational modes of a defect", "host": "zinc-blende CdTe", "formula": "CdTe", "defect": "Cl on a site of Te paired with an interstitial H", "symbol": "Cl_Te–H_i", "charge": "0", "space_group_of_the_host": "F-43m", "series": ["Local modes of an interstitial H paired with another defect, in zinc-blende CdTe", "Local modes of Cl_Te–H_i in zinc-blende CdTe, by charge", "Local modes of Cl_Te–H_i(0) across hosts"], "method": "Every value is calculated by DFT, and not measured, in the plane-wave PAW program VASP 6.6.1, and is in the meta-GGA r²SCAN unless it's under another method's name. The cell has 64 sites, on the lattice of r²SCAN in our DFT code, with a shifted 2×2×2 k-mesh, a cutoff of 500 eV and the PAW files Cd_GW, Cl_GW, H_GW and Te_GW. Each run began with a rough one in PBEsol. The form and spin that it starts from were the lowest at this charge in HSE06, in a search of many sites, shapes and spins in our DFT code, on an earlier build, in which this charge is stable for some Fermi levels. That leaves out states whose carrier spreads into the host's bands. Such a search misses a lower form in about 4% of cases. r²SCAN relaxed that start, and moved each light atom (H#1 and Cl#2) by ±0.02 Å along three axes. The other force constants began as the perfect supercell's in r²SCAN, with guessed springs for new bonds. Those that a local mode needs were then calculated, by further moves along it, until at least 95% of it lay along calculated moves. That analysis is by our own code. To compare methods, r²SCAN, the screened hybrid HSE06 and the GGAs PBEsol and RPBE were each set to relax the defect in a cell of 64 sites with one k-point, and to move it there along the highest of those modes, up to three (only the highest of a degenerate set), allowing for a small change in their shape. All keep that one lattice. Each method's own would change its values. A stretch's anharmonic levels solve Schrödinger's equation on r²SCAN's curve along that mode alone. That leaves out its coupling to bends, rotation and the neighbours' own motion, which matters most for H between two atoms or in a strong hydrogen bond. There is no dispersion term, spin–orbit coupling, temperature or zero-point expansion of the lattice.", "lab_check": "For modes of H, r²SCAN passed a check against 43 measured lines, mostly stretches, in Si, Ge, III–V and II–VI compounds and oxides. Taking the anharmonic fundamental where one is given, it was 3.3% off on average and 12% at worst, and its changes between defects in one host were 15% off, with the right sign in all 61 that were over 3%. Ten of those stretches have only a harmonic value, which was 5% too high on average. With the same anharmonic shifts, HSE06 was about 4% off (mostly too high), PBEsol 6% (mostly too low) and RPBE 3%. For modes of heavier atoms, r²SCAN passed a check against 45 measured lines in semiconductors, with none in an oxide. It found no mode for one. Its harmonic values of the rest were 2.0% off on average and 9% at worst, and its changes between defects in one host were 8% off, with the right sign in 269 of the 270 that were over 3%. HSE06 was about 2% off, and PBEsol and RPBE 3 to 4% too low. Over both H and heavier atoms, 45 isotope shifts were 4.6% off. Most of the measured lines were read in abstracts, reviews and tables, and no mode in a gap of the host's bands was among them.", "known_error": "No larger cell was tried in this host. In silicon, a cell of this size with this k-mesh mostly gave wavenumbers up to 3% lower than one of 216 sites, and another structure for H beside Pt or Ag. Harder PAW files at 950 eV changed 115 defects' modes by 0.5% on average and 7% at most. Moving every atom changed three defects' by at most 0.2%. A mode near a band's edge can count as local in one cell and not in another, and one can be missed if it's weakly localised, above all in a gap, or if it lies mostly on a displaced neighbour. Under 1,000 cm⁻¹ HSE06's values, which come from its forces, are now and then rough. ", "definitions": "A local mode here lies outside the perfect crystal's phonon bands (over 1% above their top, or in a gap and 2.5% clear of them), and has at least 30% of its kinetic energy on the light atoms and their neighbours. The defect's other atoms may have modes of their own, which are given apart, and only where they were calculated and lie over 2% above the bands. The point group is that of the atoms within about 3 Å of the defect, to 0.05 Å. Modes that it makes degenerate are given as one, at their mean, since the cell's shape and its k-points can split them, and can lower the point group too. Wavenumbers are harmonic unless they're called anharmonic, and are for each element's commonest isotope. Whether a mode shows in infrared absorption or Raman scattering isn't calculated. A light atom's force constants and own wavenumbers are with every other atom held, along its three principal axes, and aren't lines of a spectrum. Its quartiles are those of the wavenumbers among which its kinetic energy along that axis is shared once all atoms move. Inside the host's bands these are rough, since they rest mostly on the perfect crystal's force constants, and are no sharp lines. A small v is a vacancy.", "structure_in_r²SCAN": {"shape": "One H lies between the sites, with 2 Cd at 1.87 to 1.88 Å. One Cl lies 0.89 Å from a 4-fold site of Te, with 3 Cd at 2.63 to 3.15 Å and 1 H at 2.83 Å. Those two atoms are 2.83 Å apart.", "point_group": "Cs", "atoms_Å": {"H#1": "0.000 0.000 0.000", "Cl#2": "2.819 -0.143 -0.143", "Cd#3": "0.055 1.319 1.319", "Cd#4": "0.149 -1.328 -1.328", "Cd#5": "3.840 1.657 -1.760", "Cd#6": "3.841 -1.760 1.657"}, "largest_force_left_eV/Å": 0.006}, "electrons_in_r²SCAN": {"net_spin_μB": 0, "least_gap_within_one_spin_at_the_k_point_eV": 1.99, "energies_of_other_net_spins_above_it_unrelaxed_with_64_sites_and_one_k_point_eV": {"2 μB": 2.01}}, "top_of_the_host's_phonon_bands_in_r²SCAN": "158 cm⁻¹, from the force constants of a perfect cell of 216 sites. Those lack the long-range field of the longest longitudinal optical waves, which may lie higher, or in a gap. Without that field a gap among the optical bands can also close, and a mode in it then isn't listed.", "local_modes": [{"r²SCAN_wavenumber_cm⁻¹": 1439, "degeneracy": 1, "lies": "809% above the host's phonon bands", "motion": "H#1 moves to and fro between Cd#3 and Cd#4, lengthening one distance as it shortens the other: an asymmetric stretch.", "shares_of_its_kinetic_energy": {"H#1": 1.0}, "moves_for_a_longest_of_1": {"H#1": "-0.04 0.71 0.71"}, "changes_of_bonds_with_those_moves": {"H#1–Cd#3": -1.0, "H#1–Cd#4": 1.0, "H#1–Cl#2": 0.12}, "direction_of_H#1's_move": "2° from a ⟨110⟩ direction", "isotopes_in_r²SCAN": [{"change": "D in place of H at H#1", "wavenumber_cm⁻¹": 1019, "shift_cm⁻¹": -419.1, "ratio_of_H's_to_D's": 1.411}], "anharmonic_in_r²SCAN": {"fundamental_cm⁻¹": "not given, as the stretch pulls on the neighbours too hard for one coordinate to describe it, which makes its harmonic value rough too", "change_in_Cd#3–H#1_in_Å_and_energy_in_eV": ["-0.388 0.798", "-0.194 0.161", "0.000 0.000", "0.194 0.154", "0.388 0.755"]}, "by_method_with_64_sites_and_one_k_point_cm⁻¹": {"r²SCAN": 1431, "HSE06": 1403, "PBEsol": 1346, "RPBE": 1444}, "methods'_range_as_%_of_their_mean": 7.0}, {"r²SCAN_wavenumber_cm⁻¹": 638, "degeneracy": 1, "lies": "303% above the host's phonon bands", "motion": "H#1 moves across its bonds to Cd#3 and Cd#4: a bend, or wag.", "shares_of_its_kinetic_energy": {"H#1": 0.98, "Cl#2": 0.02}, "moves_for_a_longest_of_1": {"H#1": "-1.00 -0.03 -0.03"}, "changes_of_bonds_with_those_moves": {"H#1–Cl#2": 1.02}, "direction_of_H#1's_move": "3° from a ⟨100⟩ direction", "isotopes_in_r²SCAN": [{"change": "D in place of H at H#1", "wavenumber_cm⁻¹": 457, "shift_cm⁻¹": -181.9, "ratio_of_H's_to_D's": 1.398}], "by_method_with_64_sites_and_one_k_point_cm⁻¹": {"r²SCAN": 617, "HSE06": 595, "PBEsol": 573, "RPBE": 569}, "methods'_range_as_%_of_their_mean": 8.2}, {"r²SCAN_wavenumber_cm⁻¹": 448, "degeneracy": 1, "lies": "183% above the host's phonon bands", "motion": "H#1 moves across its bonds to Cd#3 and Cd#4: a bend, or wag.", "shares_of_its_kinetic_energy": {"H#1": 0.99}, "moves_for_a_longest_of_1": {"H#1": "0.00 -0.71 0.71"}, "direction_of_H#1's_move": "0° from a ⟨110⟩ direction", "isotopes_in_r²SCAN": [{"change": "D in place of H at H#1", "wavenumber_cm⁻¹": 319, "shift_cm⁻¹": -128.5, "ratio_of_H's_to_D's": 1.402}], "by_method_with_64_sites_and_one_k_point_cm⁻¹": {"r²SCAN": 441, "HSE06": 443, "PBEsol": 434, "RPBE": 391}, "methods'_range_as_%_of_their_mean": 12.2}, {"r²SCAN_wavenumber_cm⁻¹": 197, "degeneracy": 1, "lies": "24% above the host's phonon bands", "shares_of_its_kinetic_energy": {"Cl#2": 0.86, "Cd#6": 0.04, "Cd#5": 0.04}, "moves_for_a_longest_of_1": {"H#1": "0.00 -0.25 0.25", "Cl#2": "0.00 0.71 -0.71", "Cd#5": "-0.02 -0.10 0.07", "Cd#6": "0.02 -0.07 0.10"}, "changes_of_bonds_with_those_moves": {"Cl#2–Cd#5": -1.04, "Cl#2–Cd#6": 1.04}, "direction_of_Cl#2's_move": "0° from a ⟨110⟩ direction", "isotopes_in_r²SCAN": [{"change": "³⁷Cl in place of ³⁵Cl at Cl#2", "wavenumber_cm⁻¹": 192, "shift_cm⁻¹": -4.6}]}], "light_atoms_in_r²SCAN": [{"atom": "H#1", "neighbours_Å": {"Cd#3": 1.867, "Cd#4": 1.884}, "angle_between_them_°": 174, "principal_axes": [{"axis": "-0.04 0.71 0.71", "force_constant_eV/Å²": 7.64, "own_wavenumber_cm⁻¹": 1436, "quartiles_cm⁻¹": [1440, 1440, 1440]}, {"axis": "1.00 0.03 0.03", "force_constant_eV/Å²": 1.48, "own_wavenumber_cm⁻¹": 632, "quartiles_cm⁻¹": [640, 640, 640]}, {"axis": "0.00 -0.71 0.71", "force_constant_eV/Å²": 0.73, "own_wavenumber_cm⁻¹": 445, "quartiles_cm⁻¹": [450, 450, 450]}], "harmonic_zero_point_energy_saved_by_D_meV": 45}, {"atom": "Cl#2", "neighbours_Å": {"Cd#5": 2.626, "Cd#6": 2.626, "H#1": 2.827, "Cd#4": 3.153}, "principal_axes": [{"axis": "0.00 -0.71 0.71", "force_constant_eV/Å²": 4.52, "own_wavenumber_cm⁻¹": 187, "quartiles_cm⁻¹": [200, 200, 200]}, {"axis": "1.00 0.01 0.01", "force_constant_eV/Å²": 2.7, "own_wavenumber_cm⁻¹": 145, "quartiles_cm⁻¹": [90, 120, 140]}, {"axis": "-0.01 0.71 0.71", "force_constant_eV/Å²": 0.4, "own_wavenumber_cm⁻¹": 56, "quartiles_cm⁻¹": [40, 60, 60]}]}], "bonds_by_method_with_64_sites_and_one_k_point_Å": {"mean from H#1 to Cd#3 and Cd#4": {"r²SCAN": 1.876, "HSE06": 1.891, "PBEsol": 1.891, "RPBE": 1.877}, "mean from Cl#2 to Cd#5 and Cd#6": {"r²SCAN": 2.622, "HSE06": 2.616, "PBEsol": 2.607, "RPBE": 2.639}}, "host_crystal": {"primitive_cell_Å": ["3.2787 -3.2787 0.0000", "-3.2787 0.0000 -3.2787", "3.2787 3.2787 0.0000"], "supercell_matrices": {"64 sites": [[-2, -4, -2], [-2, 0, 2], [-2, 0, -2]]}}, "run_times": ["r²SCAN relaxation, force constants and local modes, in VASP, in the small cell, on a 2×2×2 k-mesh (65 atoms): 10,051 s on 32 vCPUs (AMD EPYC).", "r²SCAN relaxation and displacements, in VASP, in the small cell (65 atoms): 629 s on 32 vCPUs (AMD EPYC).", "HSE06 relaxation and displacements, in VASP, in the small cell (65 atoms): 3,972 s on 32 vCPUs (AMD EPYC).", "PBEsol relaxation and displacements, in VASP, in the small cell (65 atoms): 440 s on 32 vCPUs (AMD EPYC).", "RPBE relaxation and displacements, in VASP, in the small cell (65 atoms): 344 s on 32 vCPUs (Intel Xeon).", "r²SCAN single point at another spin, in VASP, in the small cell (65 atoms): 177 s on 32 vCPUs (AMD EPYC)."]}